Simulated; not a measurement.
{"material": "F-43m AlAs(110) on I4₁/a SrWO₄(001)", "family": "junctions of semiconductors and insulators", "design": {"substrate": "SrWO4", "film": "AlAs", "fit": 1}, "method": "One abrupt interface between two stoichiometric slabs in vacuum, at 0 K, with the film strained to the substrate. Indices are on the axes of each space group's standard setting. Each crystal was relaxed beforehand in r²SCAN+rVV10 in VASP. The learned potential PET-MAD ranked its faces and endings, and with D3 chose the arrangement, and but for magnetic metals and some other magnets set the film's thinning and inner displacements and each slab's far face, which DFT holds as they are. r²SCAN+rVV10 in our DFT code (PAW, 480 eV, dipole correction) relaxed up to 6 Å on each side of the interface, and the same atoms of each slab alone, for up to three pairs of endings. The values are those of the pair with the highest work of separation less the cost of its two cuts, which is the potential's less what the bare slabs gain in DFT. Band edges are those of the unstrained bulk crystals in HSE06, plus any spin–orbit shift from r²SCAN in VASP, lined up by the atoms' potentials in each slab's middle, and followed to the interface along any field there.", "check_against_measurements": {"summary": "The valence offsets were compared with published measurements on 103 pairs, whatever face was measured, and the conduction offsets on 40, many of them derived from measured gaps. They were 0.91 and 0.93 eV off (root mean square). Half of the valence offsets were within 0.38 eV, but 19 missed by over 1 eV, and the worst by 3.9 eV. Sorted afterwards, those with a face that is said to be made neutral by a partly filled plane, or with a warning of a field, did no better than predicting no change, and those with a gap of over 6 eV were about 1.2 eV off. The work and the dipole are unchecked. About a fifth of the library was added after this comparison: most of its magnets, ordered alloys and semimetals, every crystal of over 24 atoms, and those with Pr, Nd or a noble gas.", "properties": {"valence offset": {"bar": "missed, with a mean error in a change of 0.92 eV, against a bar of 0.35 and 1.76 for predicting no change", "least_change_taken_as_resolved": "0.95 eV"}, "conduction offset": {"bar": "missed, with a mean error in a change of 0.70 eV, against a bar of 0.35 and 1.42 for predicting no change", "least_change_taken_as_resolved": "0.95 eV"}}}, "known_limit": "Our DFT code often warns that a k-mesh, which is shifted off Γ, lacks the crystal's symmetry. For 107 bulk crystals with that warning, the HSE06 gaps were within 0.1 eV of VASP's. Its effect on the slabs is untested.", "warnings": ["Nothing tests how far the two crystals would react in time, or whether this interface could be grown. Other faces, endings or oxygen contents can give very different values."], "substrate": {"formula": "SrWO4", "space_group": "I4_1/a", "lattice_lengths_A": [5.406, 5.406, 11.843], "face": "(001)", "cells_in_the_ending": 1, "outer_planes_before_relaxing": "O₂, SrW at 1.0 Å, O₂ at 2.0 Å, O₂ at 3.0 Å", "on_the_relaxed_bare_face": "each element's outermost atom lies at a depth of 0.0 Å for O, 0.9 Å for Sr and 1.0 Å for W", "hse06_gap_eV": 5.95, "r2scan_rvv10_gap_without_spin_orbit_coupling_eV": 4.91, "spin_orbit_coupling_included": true, "bare_ionisation_energy_eV": 8.27, "bare_electron_affinity_eV": 2.32}, "film": {"formula": "AlAs", "space_group": "F-43m", "lattice_lengths_A": [5.667, 5.667, 5.667], "face": "(110)", "cells_in_the_ending": 1, "outer_planes_before_relaxing": "AlAs, AlAs at 2.0 Å", "on_the_relaxed_bare_face": "each element's outermost atom lies at a depth of 0.0 Å for As and 0.7 Å for Al", "note": "The lattice lengths are the unstrained crystal's, and the bare levels the strained film's.", "hse06_gap_eV": 1.98, "r2scan_rvv10_gap_without_spin_orbit_coupling_eV": 1.76, "spin_orbit_coupling_included": true, "bare_ionisation_energy_eV": 5.67, "bare_electron_affinity_eV": 3.69}, "fit": "4 cells of AlAs(110) on 3 of SrWO₄(001), with [1-10] along [110], in 87.7 Å² and 198 atoms; the film is strained by +1.2% and −4.6% in the plane and +0.5% along its normal", "values": {"valence_offset_eV": 3.58, "conduction_offset_eV": -0.39, "work_of_separation_J_per_m2": 0.85, "shortest_distance_across_A": 1.86, "interface_dipole_eV": 0.97, "alignment": "straddling (type I), with the lower conduction edge in AlAs and the higher valence edge in AlAs"}, "standard_errors": {}, "definitions": {"valence_offset_eV": "The film's valence edge less the substrate's.", "conduction_offset_eV": "The film's conduction edge less the substrate's.", "work_of_separation_J_per_m2": "The energy to part the interface into two relaxed slabs, with the film still strained.", "shortest_distance_across_A": "The shortest distance between an atom of the substrate and one of the film.", "interface_dipole_eV": "How far joining raises the film's levels against the substrate's, from where a common vacuum level puts them."}, "search": ["the learned potential PET-MAD, with D3's dispersion, relaxed 32 placings, and has a work of separation of 0.88 J/m² for this one", "SrWO₄ ends, before relaxing and in one cell of its face, in O₂, SrW at 1.0 Å, O₂ at 2.0 Å, O₂ at 3.0 Å", "AlAs ends, before relaxing and in one cell of its face, in AlAs, AlAs at 2.0 Å"], "other_endings": [], "bonding": "shortest distance across 1.86 Å (Al–O, the film's atom first); contacts within 1.17 times their covalent radii and 0.7 Å of both atoms' shortest: Al–O 4.6 per nm² at 1.86–1.89 Å, As–W 3.4 per nm² at 2.90–3.23 Å, As–Sr 4.6 per nm² at 2.98–3.53 Å", "structure": {"cell_A": [[5.406, 5.406, 0.0], [-10.812, 5.406, 0.0], [0.0, 0.0, 51.2]], "symbols": "O O Sr W O O O O Sr W O O O O Sr W O O O O Sr W O O O O Sr W O O O O Sr W O O O O Sr W O O O O Sr W O O O O Sr W O O O O Sr W O O O O Sr W O O O O Sr W O O O O Sr W O O O O Sr W O O O O Sr W O O O O Sr W O O O O Sr W O O O O Sr W O O O O Sr W O O O O Sr W O O O O Sr W O O Al As Al As Al As Al As Al As Al As Al As Al As Al As Al As Al As Al As Al As Al As Al As Al As Al As Al As Al As Al As Al As Al As Al As Al As Al As Al As Al As Al As Al As Al As Al As Al As Al As Al As Al As Al As", "substrate_atoms": 126, "positions_from_the_learned_potential_A": [[-4.56, 9.64, 6.76], [-0.86, 6.59, 6.76], [-2.71, 8.11, 7.71], [-5.41, 5.41, 7.76], [-6.7, 4.53, 8.67], [-4.12, 6.28, 8.67], [-4.14, 8.92, 9.66], [-1.27, 7.3, 9.66], [-8.11, 5.41, 10.64], [-0.0, 8.11, 10.62], [-6.19, 3.96, 11.62], [-4.63, 6.86, 11.62], [-1.93, 6.84, 12.62], [-3.48, 9.38, 12.62], [-5.41, 5.41, 13.61], [-2.7, 8.11, 13.61], [-3.98, 7.33, 14.6], [-6.84, 3.48, 14.6], [-1.43, 6.18, 15.58], [-3.98, 10.04, 15.58], [-5.41, 8.11, 16.57], [-2.7, 5.41, 16.57], [-3.48, 6.68, 17.56], [-7.33, 4.13, 17.56], [-4.63, 9.54, 18.54], [-0.78, 6.68, 18.54], [-2.7, 8.11, 19.53], [-5.41, 5.41, 19.53], [-6.68, 4.63, 20.52], [-4.13, 6.18, 20.52], [-4.07, 8.81, 21.62], [-1.3, 7.34, 21.66], [-8.11, 5.41, 22.52], [-0.03, 8.11, 22.63], [-6.23, 3.98, 23.6], [-4.67, 6.77, 23.57], [-1.96, 6.89, 24.89], [-3.54, 9.19, 24.82], [-5.55, 5.43, 25.57], [-2.79, 8.06, 25.93], [-4.18, 7.25, 26.8], [-7.23, 3.89, 26.9], [0.85, 4.23, 6.76], [-6.26, 6.59, 6.76], [2.7, 2.7, 7.71], [5.4, 5.41, 7.76], [4.11, 4.53, 8.67], [-9.52, 6.28, 8.67], [1.27, 3.52, 9.66], [-6.68, 7.3, 9.66], [2.7, 5.41, 10.64], [-5.41, 8.11, 10.62], [-6.19, 9.36, 11.62], [0.78, 1.45, 11.62], [-7.33, 6.84, 12.62], [1.93, 3.98, 12.62], [0.0, 0.0, 13.61], [2.7, 2.7, 13.61], [1.43, 1.93, 14.6], [-6.84, 8.89, 14.6], [-6.84, 6.18, 15.58], [1.43, 4.63, 15.58], [0.0, 2.7, 16.57], [-8.11, 5.41, 16.57], [-8.89, 6.68, 17.56], [3.48, 4.13, 17.56], [0.78, 4.13, 18.54], [-6.18, 6.68, 18.54], [2.7, 2.7, 19.53], [0.0, 0.0, 19.53], [4.13, 4.63, 20.52], [-9.54, 6.18, 20.52], [1.22, 3.52, 21.39], [-6.69, 7.33, 21.57], [2.73, 5.43, 22.41], [-5.39, 8.06, 22.56], [-6.12, 9.39, 23.48], [0.73, 1.37, 23.34], [-7.41, 6.83, 24.63], [1.78, 3.86, 24.02], [-0.02, 0.15, 25.38], [2.55, 2.86, 25.35], [1.01, 2.44, 26.14], [3.47, 4.18, 26.09], [-4.56, 4.23, 6.76], [-0.86, 1.18, 6.76], [-2.71, 2.7, 7.71], [-0.0, 5.41, 7.76], [-1.3, 4.53, 8.67], [1.29, 6.28, 8.67], [-4.14, 3.52, 9.66], [-1.27, 1.89, 9.66], [-2.71, 5.41, 10.64], [-0.0, 2.7, 10.62], [-0.78, 3.96, 11.62], [0.78, 6.86, 11.62], [-1.93, 1.43, 12.62], [-3.48, 3.98, 12.62], [0.0, 5.41, 13.61], [-2.7, 2.7, 13.61], [1.43, 7.33, 14.6], [-1.43, 3.48, 14.6], [-1.43, 0.78, 15.58], [-3.98, 4.63, 15.58], [0.0, 8.11, 16.57], [2.7, 5.41, 16.57], [1.93, 6.68, 17.56], [-1.93, 4.13, 17.56], [-4.63, 4.13, 18.54], [-0.78, 1.27, 18.54], [-2.7, 2.7, 19.53], [0.0, 5.41, 19.53], [-1.27, 4.63, 20.52], [1.27, 6.18, 20.52], [-4.14, 3.46, 21.66], [-1.25, 1.96, 21.48], [-2.76, 5.41, 22.52], [0.02, 2.75, 22.45], [-0.9, 3.97, 23.41], [0.72, 6.84, 23.64], [-1.95, 1.53, 24.42], [-3.62, 3.88, 24.74], [-0.02, 5.11, 25.35], [-2.81, 2.53, 25.58], [1.72, 6.58, 26.48], [-1.43, 3.23, 26.54], [1.19, 6.71, 43.72], [-7.77, 7.56, 44.44], [2.2, 3.0, 42.3], [2.5, 5.4, 42.17], [1.49, 6.41, 40.17], [-7.67, 7.46, 40.21], [2.18, 3.01, 38.18], [2.49, 5.41, 38.18], [1.51, 6.39, 36.17], [-7.65, 7.44, 36.17], [2.18, 3.01, 34.16], [2.49, 5.41, 34.16], [1.56, 6.33, 32.08], [-7.71, 7.5, 32.08], [2.24, 2.96, 29.86], [2.46, 5.41, 29.95], [1.2, 6.76, 28.26], [-7.42, 7.23, 27.98], [-5.57, 8.06, 43.72], [-3.72, 3.51, 44.44], [-4.56, 4.35, 42.3], [-4.26, 6.75, 42.17], [-5.26, 7.76, 40.17], [-3.61, 3.4, 40.21], [-4.58, 4.36, 38.18], [-4.27, 6.76, 38.18], [-5.25, 7.74, 36.17], [-3.59, 3.38, 36.17], [-4.58, 4.36, 34.16], [-4.27, 6.76, 34.16], [-5.31, 7.8, 32.2], [-3.52, 3.32, 32.2], [-4.61, 4.42, 30.33], [-4.23, 6.77, 30.32], [-5.13, 7.81, 28.32], [-3.97, 3.73, 28.16], [-1.51, 4.0, 43.72], [-5.07, 10.27, 44.44], [-0.51, 0.3, 42.3], [-0.21, 2.7, 42.17], [-1.21, 3.7, 40.17], [-4.96, 10.16, 40.21], [-0.52, 0.31, 38.18], [-0.21, 2.71, 38.18], [-1.2, 3.69, 36.17], [-4.94, 10.14, 36.17], [-0.52, 0.31, 34.16], [-0.21, 2.71, 34.16], [-1.13, 3.65, 32.1], [-5.01, 10.19, 32.15], [-0.53, 0.34, 30.07], [-0.21, 2.74, 29.99], [-1.59, 3.89, 28.28], [-4.83, 10.15, 28.22], [-8.27, 5.36, 43.72], [-1.02, 6.21, 44.44], [-1.86, 7.06, 42.3], [-6.97, 4.05, 42.17], [-7.97, 5.05, 40.17], [-0.91, 6.11, 40.21], [-1.87, 7.07, 38.18], [-6.97, 4.06, 38.18], [-7.95, 5.04, 36.17], [-0.89, 6.08, 36.17], [-1.87, 7.07, 34.16], [-6.97, 4.06, 34.16], [-8.02, 5.1, 32.21], [-0.83, 6.03, 32.2], [-1.86, 7.03, 30.24], [-6.95, 3.99, 30.37], [-7.86, 4.91, 28.36], [-1.15, 6.26, 28.07]], "relaxed_positions_A": [[-4.56, 9.64, 6.76], [-0.86, 6.59, 6.76], [-2.71, 8.11, 7.71], [-5.41, 5.41, 7.76], [-6.7, 4.53, 8.67], [-4.12, 6.28, 8.67], [-4.14, 8.92, 9.66], [-1.27, 7.3, 9.66], [-8.11, 5.41, 10.64], [-0.0, 8.11, 10.62], [-6.19, 3.96, 11.62], [-4.63, 6.86, 11.62], [-1.93, 6.84, 12.62], [-3.48, 9.38, 12.62], [-5.41, 5.41, 13.61], [-2.7, 8.11, 13.61], [-3.98, 7.33, 14.6], [-6.84, 3.48, 14.6], [-1.43, 6.18, 15.58], [-3.98, 10.04, 15.58], [-5.41, 8.11, 16.57], [-2.7, 5.41, 16.57], [-3.48, 6.68, 17.56], [-7.33, 4.13, 17.56], [-4.63, 9.54, 18.54], [-0.78, 6.68, 18.54], [-2.7, 8.11, 19.53], [-5.41, 5.41, 19.53], [-6.68, 4.63, 20.52], [-4.13, 6.18, 20.52], [-4.1, 8.82, 21.58], [-1.3, 7.34, 21.59], [-8.12, 5.39, 22.54], [-0.03, 8.1, 22.58], [-6.22, 3.96, 23.57], [-4.67, 6.75, 23.54], [-1.95, 6.89, 24.83], [-3.55, 9.19, 24.74], [-5.54, 5.41, 25.54], [-2.79, 8.06, 25.87], [-4.19, 7.26, 26.73], [-7.23, 3.89, 26.83], [0.85, 4.23, 6.76], [-6.26, 6.59, 6.76], [2.7, 2.7, 7.71], [5.4, 5.41, 7.76], [4.11, 4.53, 8.67], [-9.52, 6.28, 8.67], [1.27, 3.52, 9.66], [-6.68, 7.3, 9.66], [2.7, 5.41, 10.64], [-5.41, 8.11, 10.62], [-6.19, 9.36, 11.62], [0.78, 1.45, 11.62], [-7.33, 6.84, 12.62], [1.93, 3.98, 12.62], [0.0, 0.0, 13.61], [2.7, 2.7, 13.61], [1.43, 1.93, 14.6], [-6.84, 8.89, 14.6], [-6.84, 6.18, 15.58], [1.43, 4.63, 15.58], [0.0, 2.7, 16.57], [-8.11, 5.41, 16.57], [-8.89, 6.68, 17.56], [3.48, 4.13, 17.56], [0.78, 4.13, 18.54], [-6.18, 6.68, 18.54], [2.7, 2.7, 19.53], [0.0, 0.0, 19.53], [4.13, 4.63, 20.52], [-9.54, 6.18, 20.52], [1.21, 3.52, 21.34], [-6.68, 7.31, 21.53], [2.73, 5.43, 22.44], [-5.4, 8.05, 22.53], [-6.15, 9.35, 23.47], [0.72, 1.33, 23.31], [-7.39, 6.82, 24.58], [1.74, 3.77, 23.93], [-0.04, 0.13, 25.35], [2.54, 2.83, 25.32], [0.99, 2.43, 26.08], [3.39, 4.23, 26.0], [-4.56, 4.23, 6.76], [-0.86, 1.18, 6.76], [-2.71, 2.7, 7.71], [-0.0, 5.41, 7.76], [-1.3, 4.53, 8.67], [1.29, 6.28, 8.67], [-4.14, 3.52, 9.66], [-1.27, 1.89, 9.66], [-2.71, 5.41, 10.64], [-0.0, 2.7, 10.62], [-0.78, 3.96, 11.62], [0.78, 6.86, 11.62], [-1.93, 1.43, 12.62], [-3.48, 3.98, 12.62], [0.0, 5.41, 13.61], [-2.7, 2.7, 13.61], [1.43, 7.33, 14.6], [-1.43, 3.48, 14.6], [-1.43, 0.78, 15.58], [-3.98, 4.63, 15.58], [0.0, 8.11, 16.57], [2.7, 5.41, 16.57], [1.93, 6.68, 17.56], [-1.93, 4.13, 17.56], [-4.63, 4.13, 18.54], [-0.78, 1.27, 18.54], [-2.7, 2.7, 19.53], [0.0, 5.41, 19.53], [-1.27, 4.63, 20.52], [1.27, 6.18, 20.52], [-4.14, 3.46, 21.61], [-1.24, 1.97, 21.47], [-2.74, 5.4, 22.54], [0.04, 2.75, 22.45], [-0.9, 3.97, 23.4], [0.71, 6.81, 23.56], [-1.96, 1.54, 24.44], [-3.62, 3.85, 24.71], [0.01, 5.11, 25.33], [-2.8, 2.56, 25.61], [1.69, 6.6, 26.45], [-1.4, 3.28, 26.51], [1.18, 6.72, 43.71], [-7.78, 7.58, 44.43], [2.19, 3.02, 42.29], [2.49, 5.42, 42.16], [1.49, 6.42, 40.15], [-7.68, 7.47, 40.2], [2.17, 3.03, 38.17], [2.48, 5.43, 38.17], [1.5, 6.41, 36.15], [-7.65, 7.45, 36.15], [2.17, 3.03, 34.14], [2.48, 5.43, 34.14], [1.55, 6.34, 32.06], [-7.72, 7.52, 32.04], [2.24, 2.97, 29.84], [2.45, 5.43, 29.9], [1.19, 6.77, 28.22], [-7.43, 7.23, 27.9], [-5.58, 8.08, 43.71], [-3.73, 3.52, 44.43], [-4.57, 4.37, 42.29], [-4.27, 6.77, 42.16], [-5.27, 7.77, 40.15], [-3.62, 3.42, 40.2], [-4.58, 4.38, 38.17], [-4.28, 6.78, 38.17], [-5.26, 7.76, 36.15], [-3.6, 3.4, 36.15], [-4.58, 4.38, 34.14], [-4.28, 6.78, 34.14], [-5.32, 7.82, 32.18], [-3.53, 3.34, 32.16], [-4.62, 4.44, 30.31], [-4.25, 6.79, 30.28], [-5.13, 7.81, 28.27], [-3.98, 3.75, 28.1], [-1.52, 4.02, 43.71], [-5.08, 10.28, 44.43], [-0.52, 0.31, 42.29], [-0.22, 2.72, 42.16], [-1.22, 3.72, 40.15], [-4.97, 10.18, 40.2], [-0.53, 0.33, 38.17], [-0.22, 2.72, 38.17], [-1.21, 3.71, 36.15], [-4.95, 10.16, 36.15], [-0.53, 0.33, 34.14], [-0.22, 2.72, 34.14], [-1.13, 3.66, 32.08], [-5.02, 10.21, 32.12], [-0.54, 0.35, 30.04], [-0.22, 2.76, 29.96], [-1.59, 3.91, 28.27], [-4.84, 10.16, 28.17], [-8.28, 5.37, 43.71], [-1.03, 6.23, 44.43], [-1.87, 7.07, 42.29], [-6.97, 4.07, 42.16], [-7.98, 5.07, 40.15], [-0.92, 6.12, 40.2], [-1.88, 7.08, 38.17], [-6.98, 4.07, 38.17], [-7.96, 5.06, 36.15], [-0.9, 6.1, 36.15], [-1.88, 7.08, 34.14], [-6.98, 4.07, 34.14], [-8.03, 5.11, 32.18], [-0.84, 6.05, 32.17], [-1.87, 7.05, 30.23], [-6.96, 4.02, 30.32], [-7.87, 4.9, 28.29], [-1.17, 6.28, 28.02]], "largest_force_eV_per_A": 0.068}, "run_times": ["structure search with the learned potential PET-MAD and D3 (198 atoms): 537 s on 16 vCPUs (AMD EPYC).", "r²SCAN+rVV10 potentials and edges of a bulk crystal in our DFT code, 2 runs (2 to 12 atoms): 4 to 6 s each on 16 vCPUs (AMD EPYC).", "HSE06 band edges of a bulk crystal in our DFT code, 2 runs (2 to 12 atoms): 6 to 15 s each on 16 vCPUs (AMD EPYC, Intel Xeon).", "r²SCAN+rVV10 relaxation of a slab in our DFT code, 3 runs (72 to 198 atoms): 54 to 472 s each on 16 vCPUs (AMD EPYC).", "r²SCAN+rVV10 single point of a slab in our DFT code, 3 runs (72 to 198 atoms): 55 to 246 s each on 16 vCPUs (AMD EPYC, Intel Xeon)."]}